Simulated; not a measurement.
{"material": "Zr3Al", "structure_type": "L12", "space_group": "Pm-3m (221)", "method": "Plane-wave PAW DFT, on a perfect, fully ordered crystal. r²SCAN, PBEsol and RPBE each relaxed it at 0 K within its space group, and searched its primitive cell for a lower electronic or magnetic state. Each keeps its own lattice. The main method is r²SCAN, whose lattice and moments any further method takes, with no such search. Spin–orbit coupling is left out unless it's named. The values are thermal means at 295 K over the interpolated bands' Fermi surface, of both spins. ρλ is the resistivity times the mean free path if every state has the same path, and at equal specularity and reflection a lower one usually means that walls and grain boundaries cost less. Its mean is that of the mean conductivity. The ballistic conductance is per area of the named plane. Sheets are counted in the double-zone scheme where the space group sticks bands together. A separate HSE06 run did search for a lower state, and the doubts give its result. These values have no lab check of their own.", "conventional_cell_by_method": {"r²SCAN": {"a_A": 4.3774}, "PBEsol": {"a_A": 4.3292}, "RPBE": {"a_A": 4.4136}}, "primitive_cell_in_r²SCAN": {"vectors_A": [[4.3774, 0.0, 0.0], [0.0, 4.3774, 0.0], [0.0, 0.0, 4.3774]], "fractional_sites": [["Zr", 0.0, 0.5, 0.5], ["Zr", 0.5, 0.5, 0.0], ["Zr", 0.5, 0.0, 0.5], ["Al", 0.0, 0.0, 0.0]]}, "by_method": {"r²SCAN": {"rho_lambda_1e-16_ohm_m2": 14.6, "ballistic_conductance_1e15_S_m2": {"(001)": 0.515, "(110)": 0.514, "(111)": 0.495, "mean over all planes": 0.512}, "area_of_both_spins_per_A2": 20.9, "mean_speed_1e5_m_s": 4.16, "states_per_eV_and_atom": 0.674}, "PBEsol": {"rho_lambda_1e-16_ohm_m2": 14.4, "ballistic_conductance_1e15_S_m2": {"(001)": 0.525, "(110)": 0.525, "(111)": 0.505, "mean over all planes": 0.523}, "area_of_both_spins_per_A2": 21.3, "mean_speed_1e5_m_s": 4.27, "states_per_eV_and_atom": 0.655}, "RPBE": {"rho_lambda_1e-16_ohm_m2": 14.9, "ballistic_conductance_1e15_S_m2": {"(001)": 0.504, "(110)": 0.504, "(111)": 0.485, "mean over all planes": 0.502}, "area_of_both_spins_per_A2": 20.5, "mean_speed_1e5_m_s": 3.9, "states_per_eV_and_atom": 0.726}, "r²SCAN with spin–orbit coupling": {"rho_lambda_1e-16_ohm_m2": 14.6, "ballistic_conductance_1e15_S_m2": {"(001)": 0.515, "(110)": 0.514, "(111)": 0.496, "mean over all planes": 0.512}, "area_of_both_spins_per_A2": 20.9, "mean_speed_1e5_m_s": 4.15, "states_per_eV_and_atom": 0.676}, "LAK": {"rho_lambda_1e-16_ohm_m2": 14.4, "ballistic_conductance_1e15_S_m2": {"(001)": 0.523, "(110)": 0.521, "(111)": 0.505, "mean over all planes": 0.52}, "area_of_both_spins_per_A2": 21.2, "mean_speed_1e5_m_s": 4.05, "states_per_eV_and_atom": 0.701}, "TASK": {"rho_lambda_1e-16_ohm_m2": 14.5, "ballistic_conductance_1e15_S_m2": {"(001)": 0.521, "(110)": 0.52, "(111)": 0.502, "mean over all planes": 0.518}, "area_of_both_spins_per_A2": 21.1, "mean_speed_1e5_m_s": 4.41, "states_per_eV_and_atom": 0.642}, "HSE06": {"rho_lambda_1e-16_ohm_m2": 14.7, "ballistic_conductance_1e15_S_m2": {"(001)": 0.515, "(110)": 0.513, "(111)": 0.497, "mean over all planes": 0.512}, "area_of_both_spins_per_A2": 20.9, "mean_speed_1e5_m_s": 4.69, "states_per_eV_and_atom": 0.591}}, "mean_rho_lambda": {"range_across_methods_as_percent_of_their_mean": 4.1, "over_copper's_in_the_same_functional": {"r²SCAN": 2.23, "PBEsol": 2.2, "RPBE": 2.16, "r²SCAN with spin–orbit coupling": 2.22, "LAK": 2.19, "TASK": 2.2, "HSE06": 2.23}}, "sheets_in_r²SCAN_at_0_K_with_at_least_1_percent_of_the_area": [{"copies": 1, "form": "open", "percent_of_the_area": 71.0, "mean_speed_1e5_m_s": 4.09}, {"copies": 1, "form": "closed, around holes", "percent_of_the_area": 29.0, "mean_speed_1e5_m_s": 4.41}], "percent_of_the_projected_states_within_0.1_eV_of_the_Fermi_level_in_r²SCAN": {"Zr s": 5, "Zr p": 4, "Zr d": 82, "Al s": 1, "Al p": 7}, "notes_on_the_results": {"doubts": ["In HSE06 the program warned of a possible lower state, with a gap or unpaired spins, though true metals can get that warning too. A search of the primitive cell found none."]}, "run_times": ["r²SCAN relaxation of the crystal, with a search for lower electronic states, in the DFT code (4 atoms): 27 s on 16 vCPUs (AMD EPYC).", "PBEsol relaxation of the crystal, with a search for lower electronic states, in the DFT code (4 atoms): 21 s on 32 vCPUs (AMD EPYC).", "RPBE relaxation of the crystal, with a search for lower electronic states, in the DFT code (4 atoms): 28 s on 32 vCPUs (AMD EPYC).", "r²SCAN Fermi surface, in the DFT code (4 atoms): 11 s on 16 vCPUs (AMD EPYC).", "PBEsol Fermi surface, in the DFT code (4 atoms): 7 s on 16 vCPUs (AMD EPYC).", "RPBE Fermi surface, in the DFT code (4 atoms): 7 s on 16 vCPUs (AMD EPYC).", "r²SCAN with spin–orbit coupling Fermi surface, in the DFT code (4 atoms): 17 s on 16 vCPUs (AMD EPYC).", "LAK Fermi surface, in the DFT code (4 atoms): 7 s on 16 vCPUs (AMD EPYC).", "TASK Fermi surface, in the DFT code (4 atoms): 8 s on 16 vCPUs (AMD EPYC).", "HSE06 Fermi surface, in the DFT code (4 atoms): 17 s on 16 vCPUs (AMD EPYC).", "HSE06 Fermi surface after a search for lower electronic states, in the DFT code (4 atoms): 86 s on 16 vCPUs (AMD EPYC)."]}